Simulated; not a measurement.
{"material": "Fm-3m InTe(100) on P6₃/mmc Zr₂N₂S(0001)", "family": "metals on semiconductors and insulators", "design": {"substrate": "Zr2N2S", "film": "InTe", "fit": 1}, "method": "One abrupt interface between two stoichiometric slabs in vacuum, at 0 K, with the film strained to the substrate. Indices are on the axes of each space group's standard setting. Each crystal was relaxed beforehand in r²SCAN+rVV10 in VASP. The learned potential PET-MAD ranked its faces and endings, and with D3 chose the arrangement, and but for magnetic metals and some other magnets set the film's thinning and inner displacements and each slab's far face, which DFT holds as they are. r²SCAN+rVV10 in our DFT code (PAW, 480 eV, dipole correction) relaxed up to 6 Å on each side of the interface, and the same atoms of each slab alone, for up to three pairs of endings. The values are those of the pair with the highest work of separation less the cost of its two cuts, which is the potential's less what the bare slabs gain in DFT. Band edges are those of the unstrained bulk crystals in HSE06, plus any spin–orbit shift from r²SCAN in VASP, lined up by the atoms' potentials in each slab's middle, and followed to the interface along any field there.", "check_against_measurements": {"summary": "The barriers were compared with published measurements on 249 pairs, whatever face was measured and with a pair's two barriers related by its measured gap, and were 0.45 eV off for electrons and 0.53 for holes (root mean square), with the largest misses on wide gaps. Their differences between two substrates under one metal beat predicting none, though for electrons only narrowly without the gaps of over 5 eV, but those between two metals on one substrate didn't: they were 0.44 eV off against 0.38, though 70% of those measured at 0.2 eV or more had the right sign. The works were compared with those of 62 pairs, mostly from liquid drops on ceramics or glass and then raised by 28% (the median by which the solid metals' calculated surface energies exceed their liquids' measured surface tensions), and were 0.76 J/m² too high on average, most of all on nitrides, SiC and diamond, and their differences were worse than predicting none (1.04 against 0.54 J/m²). The dipole is unchecked. Where two metals' barriers were calculated to differ by 0.65 eV or more, the measured difference was typically a third of that, so a ranking of metals is the calculation's, and may not hold in real contacts. The 25 electron barriers that were calculated at 0.6 eV or less, with 1.5 eV or more for holes, were 0.5 eV too low on average. About a fifth of the library was added after this comparison: most of its magnets, ordered alloys and semimetals, every crystal of over 24 atoms, and those with Pr, Nd or a noble gas. Eleven electron barriers with those metals, seven of them Cr's, were then 0.77 eV off, or 0.43 without Cr on BN, which was 2.2 eV too low. Three more were stopped unfinished.", "properties": {"electron barrier": {"bar": "missed, with an error in a change of substrate of 0.63 eV, against a bar of 0.40 and 1.31 for predicting no change", "least_change_taken_as_resolved": "0.65 eV"}, "hole barrier": {"bar": "missed, with an error in a change of substrate of 0.80 eV, against a bar of 0.40 and 1.71 for predicting no change", "least_change_taken_as_resolved": "0.8 eV"}}, "failed": {"a barrier's change between two metals on one substrate": "an error of 0.44 eV, against a bar of 0.40 and 0.38 for predicting no change", "work of separation": "an error in a change of 1.04 J/m², against a bar of 0.45 and 0.54 for predicting no change"}}, "known_limit": "Against measurements of liquid metals on crystals with a gap, this method's works of separation did worse than predicting no change. They are those of ideal, clean faces, and can be many times the measured ones, above all on diamond, SiC and nitrides.", "warnings": ["Nothing tests how far the two crystals would react in time, or whether this interface could be grown. Other faces, endings or oxygen contents can give very different values."], "substrate": {"formula": "Zr2N2S", "space_group": "P6_3/mmc", "lattice_lengths_A": [3.612, 3.612, 12.842], "face": "(0001)", "cells_in_the_ending": 1, "outer_planes_before_relaxing": "N, Zr at 0.4 Å, S at 2.3 Å", "on_the_relaxed_bare_face": "each element's outermost atom lies at a depth of 0.0 Å for N, 0.5 Å for Zr and 2.4 Å for S", "hse06_gap_eV": 1.43, "r2scan_rvv10_gap_without_spin_orbit_coupling_eV": 0.88, "spin_orbit_coupling_included": true, "bare_ionisation_energy_eV": 5.73, "bare_electron_affinity_eV": 4.3}, "film": {"formula": "InTe", "space_group": "Fm-3m", "lattice_lengths_A": [6.197, 6.197, 6.197], "face": "(100)", "cells_in_the_ending": 1, "outer_planes_before_relaxing": "InTe, InTe at 3.1 Å", "on_the_relaxed_bare_face": "each element's outermost atom lies at a depth of 0.0 Å for Te and 0.4 Å for In", "note": "The lattice lengths are the unstrained crystal's, and the bare levels the strained film's.", "bare_work_function_eV": 4.44}, "fit": "3 cells of InTe(100) on 5 of Zr₂N₂S(0001), with [001] along [1-100], in 56.5 Å² and 124 atoms; the film is strained by +0.9% and −2.9% in the plane and +0.9% along its normal", "values": {"electron_barrier_eV": 0.24, "hole_barrier_eV": 1.19, "work_of_separation_J_per_m2": 0.5, "shortest_distance_across_A": 2.29, "interface_dipole_eV": -0.09}, "standard_errors": {}, "definitions": {"electron_barrier_eV": "The substrate's conduction edge less the Fermi level.", "hole_barrier_eV": "The Fermi level less the substrate's valence edge.", "work_of_separation_J_per_m2": "The energy to part the interface into two relaxed slabs, with the film still strained.", "shortest_distance_across_A": "The shortest distance between an atom of the substrate and one of the film.", "interface_dipole_eV": "How far joining raises the film's levels against the substrate's, from where a common vacuum level puts them."}, "search": ["the learned potential PET-MAD, with D3's dispersion, relaxed 32 placings, and has a work of separation of 0.56 J/m² for this one", "Zr₂N₂S ends, before relaxing and in one cell of its face, in N, Zr at 0.4 Å, S at 2.3 Å", "InTe ends, before relaxing and in one cell of its face, in InTe, InTe at 3.1 Å"], "other_endings": [], "bonding": "shortest distance across 2.29 Å (In–N, the film's atom first); contacts within 1.17 times their covalent radii and 0.7 Å of both atoms' shortest: In–N 1.8 per nm² at 2.29 Å, Te–Zr 5.3 per nm² at 3.21–3.42 Å, In–Zr 3.5 per nm² at 3.30–3.31 Å", "structure": {"cell_A": [[0.0, 6.256, 0.0], [-9.029, -3.128, 0.0], [0.0, 0.0, 50.4]], "symbols": "N Zr S Zr N N Zr S Zr N N Zr S Zr N N Zr S Zr N N Zr S Zr N N Zr S Zr N N Zr S Zr N N Zr S Zr N N Zr S Zr N N Zr S Zr N N Zr S Zr N N Zr S Zr N N Zr S Zr N N Zr S Zr N N Zr S Zr N N Zr S Zr N N Zr S Zr N N Zr S Zr N N Zr S Zr N N Zr S Zr N In Te In Te In Te In Te In Te In Te In Te In Te In Te In Te In Te In Te", "substrate_atoms": 100, "positions_from_the_learned_potential_A": [[-5.42, 1.05, 7.02], [-7.22, 2.09, 7.56], [-7.22, 0.0, 9.43], [-7.23, 2.09, 11.33], [-5.42, 1.04, 11.76], [-7.22, 2.09, 13.5], [-5.42, 1.04, 13.95], [-7.22, -0.0, 15.84], [-5.42, 1.04, 17.74], [-7.22, 2.09, 18.18], [-5.42, 1.04, 19.92], [-7.22, 2.09, 20.37], [-7.22, -0.0, 22.26], [-7.22, 2.09, 24.16], [-5.42, 1.04, 24.6], [-7.22, 2.08, 26.34], [-5.42, 1.04, 26.78], [-7.19, -0.01, 28.71], [-5.42, 1.09, 30.63], [-7.25, 2.1, 31.05], [-1.8, 1.05, 7.02], [-3.61, 2.09, 7.56], [-3.61, 0.0, 9.43], [-3.61, 2.09, 11.33], [-1.81, 1.04, 11.76], [-3.61, 2.09, 13.5], [-1.81, 1.04, 13.95], [-3.61, -0.0, 15.84], [-1.81, 1.04, 17.74], [-3.61, 2.09, 18.18], [-1.81, 1.04, 19.92], [-3.61, 2.09, 20.37], [-3.61, -0.0, 22.26], [-3.61, 2.09, 24.16], [-1.81, 1.04, 24.6], [-3.62, 2.08, 26.35], [-1.8, 1.05, 26.76], [-3.65, -0.01, 28.71], [-1.8, 1.04, 30.47], [-3.58, 2.1, 31.04], [-3.61, 4.18, 7.02], [-5.42, -1.04, 7.56], [-5.42, 3.13, 9.43], [-5.42, -1.04, 11.33], [-3.61, 4.17, 11.76], [-5.42, -1.04, 13.5], [-3.61, 4.17, 13.95], [-5.42, 3.13, 15.84], [-3.61, 4.17, 17.74], [-5.42, -1.04, 18.18], [-3.61, 4.17, 19.92], [-5.42, -1.04, 20.37], [-5.42, 3.13, 22.26], [-5.42, -1.04, 24.16], [-3.61, 4.17, 24.6], [-5.42, -1.04, 26.34], [-3.61, 4.17, 26.77], [-5.42, 3.13, 28.73], [-3.55, 4.16, 30.53], [-5.42, -1.1, 31.23], [-7.22, -2.08, 7.02], [-9.03, -1.04, 7.56], [-9.03, -3.13, 9.43], [-0.0, 2.09, 11.33], [-7.22, -2.09, 11.76], [0.0, 2.09, 13.5], [-7.22, -2.09, 13.95], [0.0, 0.0, 15.84], [-7.22, -2.09, 17.74], [0.0, 2.09, 18.18], [-7.22, -2.09, 19.92], [0.0, 2.09, 20.37], [0.0, 0.0, 22.26], [0.0, 2.09, 24.16], [-7.22, -2.09, 24.6], [-9.02, -1.04, 26.34], [-7.22, -2.08, 26.77], [-9.02, 3.13, 28.65], [-7.28, -2.1, 30.54], [-0.03, 2.09, 30.98], [-9.03, 1.05, 7.02], [-1.8, 5.22, 7.56], [-1.81, 3.13, 9.43], [-1.81, 5.21, 11.33], [0.0, 4.17, 11.76], [-1.81, 5.21, 13.5], [0.0, 4.17, 13.95], [-1.81, 3.13, 15.84], [0.0, 4.17, 17.74], [-1.81, 5.21, 18.18], [0.0, 4.17, 19.92], [-1.81, 5.21, 20.37], [-1.81, 3.13, 22.26], [-1.81, 5.21, 24.16], [0.0, 4.17, 24.6], [-1.81, 5.22, 26.34], [-9.03, 1.05, 26.76], [-1.82, 3.13, 28.65], [-0.0, 4.17, 30.47], [-1.78, 5.22, 30.98], [-8.43, -1.98, 43.07], [-8.43, 1.14, 43.38], [-8.42, 1.14, 40.25], [-8.42, -1.98, 40.05], [-8.37, -2.0, 36.9], [-8.47, 1.13, 36.95], [-8.47, 1.25, 33.71], [-8.15, -1.96, 33.97], [-5.42, 1.14, 43.07], [-5.42, 4.27, 43.38], [-5.41, 4.27, 40.25], [-5.41, 1.14, 40.05], [-5.41, 1.13, 36.89], [-5.41, 4.27, 37.18], [-5.41, -1.38, 33.46], [-5.41, 1.41, 33.9], [-2.41, 4.27, 43.07], [-2.41, 1.14, 43.38], [-2.4, 1.14, 40.25], [-2.4, 4.27, 40.05], [-2.45, 4.25, 36.9], [-2.35, 1.13, 36.95], [-2.34, 1.25, 33.71], [-2.67, 4.29, 33.98]], "relaxed_positions_A": [[-5.42, 1.05, 7.02], [-7.22, 2.09, 7.56], [-7.22, 0.0, 9.43], [-7.23, 2.09, 11.33], [-5.42, 1.04, 11.76], [-7.22, 2.09, 13.5], [-5.42, 1.04, 13.95], [-7.22, 0.0, 15.84], [-5.42, 1.04, 17.74], [-7.22, 2.09, 18.18], [-5.42, 1.04, 19.92], [-7.22, 2.09, 20.37], [-7.22, 0.0, 22.26], [-7.22, 2.09, 24.16], [-5.42, 1.04, 24.6], [-7.22, 2.08, 26.34], [-5.42, 1.04, 26.8], [-7.18, -0.01, 28.7], [-5.42, 1.08, 30.67], [-7.24, 2.1, 31.04], [-1.8, 1.05, 7.02], [-3.61, 2.09, 7.56], [-3.61, 0.0, 9.43], [-3.61, 2.09, 11.33], [-1.81, 1.04, 11.76], [-3.61, 2.09, 13.5], [-1.81, 1.04, 13.95], [-3.61, 0.0, 15.84], [-1.81, 1.04, 17.74], [-3.61, 2.09, 18.18], [-1.81, 1.04, 19.92], [-3.61, 2.09, 20.37], [-3.61, 0.0, 22.26], [-3.61, 2.09, 24.16], [-1.81, 1.04, 24.6], [-3.62, 2.08, 26.34], [-1.81, 1.05, 26.78], [-3.65, -0.01, 28.7], [-1.8, 1.05, 30.49], [-3.59, 2.09, 31.04], [-3.61, 4.18, 7.02], [-5.42, -1.04, 7.56], [-5.42, 3.13, 9.43], [-5.42, -1.04, 11.33], [-3.61, 4.17, 11.76], [-5.42, -1.04, 13.5], [-3.61, 4.17, 13.95], [-5.42, 3.13, 15.84], [-3.61, 4.17, 17.74], [-5.42, -1.04, 18.18], [-3.61, 4.17, 19.92], [-5.42, -1.04, 20.37], [-5.42, 3.13, 22.26], [-5.42, -1.04, 24.16], [-3.61, 4.17, 24.6], [-5.42, -1.05, 26.34], [-3.61, 4.17, 26.79], [-5.42, 3.13, 28.72], [-3.55, 4.16, 30.58], [-5.42, -1.11, 31.24], [-7.22, -2.08, 7.02], [-9.03, -1.04, 7.56], [-9.03, -3.13, 9.43], [-0.0, 2.09, 11.33], [-7.22, -2.09, 11.76], [0.0, 2.09, 13.5], [-7.22, -2.09, 13.95], [0.0, 0.0, 15.84], [-7.22, -2.09, 17.74], [0.0, 2.09, 18.18], [-7.22, -2.09, 19.92], [0.0, 2.09, 20.37], [0.0, 0.0, 22.26], [0.0, 2.09, 24.16], [-7.22, -2.09, 24.6], [-9.03, -1.04, 26.34], [-7.22, -2.09, 26.79], [-9.01, 3.14, 28.64], [-7.28, -2.1, 30.58], [-0.03, 2.12, 30.97], [-9.03, 1.05, 7.02], [-1.8, 5.22, 7.56], [-1.81, 3.13, 9.43], [-1.81, 5.21, 11.33], [0.0, 4.17, 11.76], [-1.81, 5.21, 13.5], [0.0, 4.17, 13.95], [-1.81, 3.13, 15.84], [0.0, 4.17, 17.74], [-1.81, 5.21, 18.18], [0.0, 4.17, 19.92], [-1.81, 5.21, 20.37], [-1.81, 3.13, 22.26], [-1.81, 5.21, 24.16], [0.0, 4.17, 24.6], [-1.81, 5.22, 26.34], [-9.03, 1.05, 26.78], [-1.82, 3.14, 28.64], [-0.0, 4.18, 30.49], [-1.77, 5.24, 30.97], [-8.43, -1.98, 43.13], [-8.43, 1.14, 43.45], [-8.43, 1.14, 40.32], [-8.42, -1.98, 40.12], [-8.37, -2.03, 36.85], [-8.45, 1.1, 36.92], [-8.47, 1.21, 33.73], [-8.18, -1.98, 33.88], [-5.42, 1.14, 43.13], [-5.42, 4.27, 43.45], [-5.42, 4.27, 40.32], [-5.41, 1.14, 40.12], [-5.41, 1.17, 36.91], [-5.41, 4.28, 37.17], [-5.41, -1.43, 33.51], [-5.41, 1.4, 33.87], [-2.41, 4.27, 43.13], [-2.41, 1.14, 43.45], [-2.41, 1.14, 40.32], [-2.4, 4.27, 40.12], [-2.45, 4.22, 36.86], [-2.37, 1.1, 36.91], [-2.36, 1.17, 33.74], [-2.65, 4.23, 33.88]], "largest_force_eV_per_A": 0.021}, "run_times": ["structure search with the learned potential PET-MAD and D3 (124 atoms): 130 s on 16 vCPUs (Intel Xeon).", "r²SCAN+rVV10 potentials and edges of a bulk crystal in our DFT code (10 atoms): 8 s on 16 vCPUs (AMD EPYC).", "HSE06 band edges of a bulk crystal in our DFT code (10 atoms): 9 s on 16 vCPUs (AMD EPYC).", "r²SCAN+rVV10 relaxation of a slab in our DFT code, 3 runs (24 to 124 atoms): 38 to 367 s each on 16 vCPUs (AMD EPYC).", "r²SCAN+rVV10 single point of a slab in our DFT code, 3 runs (24 to 124 atoms): 30 to 230 s each on 16 vCPUs (AMD EPYC, Intel Xeon)."]}